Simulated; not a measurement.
{"property": "segregation of a dopant, solute or vacancy to a planar fault", "host": "Rh", "host_structure": "fcc", "fault": "top of the slip by 1/6[1 1 -2] on (1 1 1)", "guest": "La on a site of Rh", "series": ["Guests on sites of Rh at the top of the slip by 1/6[1 1 -2] on (1 1 1) in fcc Rh"], "definition": "A segregation energy is that of the cell with the guest at a site, less that with it at the reference, 9.9 Å from the fault's middle. A negative one means that the fault binds the guest. The crystal has slipped by 0.56 of the vector, where its energy is highest, so a negative one lowers the barrier to slip.", "method": "r²SCAN, with plane waves and PAW, in a fixed periodic cell of 120 sites, in which the faults lie 22 Å apart and the guest 9.3 Å from its images. The learned potential PET-MAD, which knows no charge, relaxed 15 starts, with the guest or its neighbours pushed off each site. r²SCAN relaxed every atom, from each ideal site, keeping each start's symmetry, with each atomic plane's centre held sideways. The plane waves faded out smoothly about a cutoff of 450 eV, with Gaussian smearing of 0.2 eV, and energies are taken to zero width. It was relaxed on 4×4×1 k-points, and its energy is on 7×7×2. The DFT code's search for lower electronic states ran on each final structure, on the coarser mesh, and included magnetic ones. PBEsol and RPBE repeated the main sites as single points on r²SCAN's structures, at 360 and 360 eV. The structures were scaled by 0.995 for PBEsol and 1.014 for RPBE, which brings the pure host to that functional's own volume. There is no spin–orbit coupling, and no vibration or temperature. Neighbours are listed out to 3.28 Å, or to 1.22 times the nearest one's distance if that is more.", "known_errors": "These segregation energies haven't been checked against measurements. Wider or longer cells, or denser k-meshes, moved the energies of ten substitutional solutes in nonmagnetic elemental metals by 0.005 eV (5%) on average, and at most by 0.02. Larger cells weren't tried in compounds. A search with three times the starts and no symmetry changed one of 13 cases drawn at random, none of them an interstitial, by over 0.01 eV. That was Ni in TiN, by 0.06, which can leave its site in several directions. A metal's expansion is an estimate, corrected by the finer mesh's stress and a guessed stiffness, and can differ by 0.05 Å from its relaxed structure's.", "segregation_energy_on_the_site_nearest_the_fault's_middle_eV": {"r2SCAN": -0.476, "PBEsol": -0.466, "RPBE": -0.422}, "agreement": "The methods agree on the sign. They span 0.054, or 12% of their mean size.", "sites": [{"height_ang": -1.14, "segregation_energy_eV": {"r2SCAN": -0.476, "PBEsol": -0.466, "RPBE": -0.422}, "r2SCAN": {"without_the_guest": {"neighbours_ang": "2 Rh at 2.649, 3 Rh at 2.680, 6 Rh at 2.688, 1 Rh at 3.193", "bader_charge_e": -0.01}, "neighbours_ang": "2 Rh at 2.716, 2 Rh at 2.761, 2 Rh at 2.781, 2 Rh at 2.787, 2 Rh at 2.859, 1 Rh at 2.874, 1 Rh at 3.120, 1 Rh at 3.237", "move_off_the_site_ang": 0.13, "bader_charge_e": 1.21, "segregation_on_the_coarser_mesh_eV": -0.474}}, {"height_ang": -3.32, "segregation_energy_eV": {"r2SCAN": -0.182, "PBEsol": -0.164, "RPBE": -0.157}, "r2SCAN": {"without_the_guest": {"neighbours_ang": "3 Rh at 2.680, 9 Rh at 2.687", "bader_charge_e": 0.01}, "neighbours_ang": "6 Rh at 2.763, 2 Rh at 2.771, 1 Rh at 2.785, 2 Rh at 2.838, 1 Rh at 2.848", "move_off_the_site_ang": 0.08, "bader_charge_e": 1.2, "segregation_on_the_coarser_mesh_eV": -0.181}}, {"height_ang": -5.52, "segregation_energy_eV": {"r2SCAN": 0.066}, "r2SCAN": {"without_the_guest": {"neighbours_ang": "12 Rh at 2.687", "bader_charge_e": 0.0}, "neighbours_ang": "4 Rh at 2.762, 2 Rh at 2.767, 2 Rh at 2.792, 3 Rh at 2.798, 1 Rh at 2.801", "move_off_the_site_ang": 0.01, "bader_charge_e": 1.19, "segregation_on_the_coarser_mesh_eV": 0.063}}, {"height_ang": -7.71, "segregation_energy_eV": {"r2SCAN": 0.019}, "r2SCAN": {"without_the_guest": {"neighbours_ang": "12 Rh at 2.688", "bader_charge_e": 0.0}, "neighbours_ang": "6 Rh at 2.765, 6 Rh at 2.797", "move_off_the_site_ang": 0.0, "bader_charge_e": 1.19, "segregation_on_the_coarser_mesh_eV": 0.011}}, {"height_ang": -9.91, "role": "the reference", "stands_at_eV": 0.0, "r2SCAN": {"without_the_guest": {"neighbours_ang": "12 Rh at 2.688", "bader_charge_e": 0.0}, "neighbours_ang": "6 Rh at 2.765, 6 Rh at 2.797", "move_off_the_site_ang": 0.0, "bader_charge_e": 1.19}}], "change_in_the_fault's_energy_for_each_percent_of_those_sites_mJ_per_m2": {"about": "It's an estimate for dilute guests spread at random, with no segregation. One part sums the energies on the 6 atomic planes of Rh nearest the fault, and is uncertain by about 2.9, from the reference alone. The other is from the fault's own stress, as each per cent changes the lattice by +0.319%, taken as alike along all axes.", "r2SCAN": -31.3, "its_parts": {"from_the_sites": -30.3, "from_the_lattice": -1.0}}, "relaxation_volume_at_the_reference_from_the_cell's_pressure_r2SCAN_ang3": 13.2, "clean_fault_r2SCAN": {"energy_mJ_per_m2": 496, "expansion_along_the_normal_ang": 0.06, "volume_for_each_site_ang3": 13.77}, "perfect_crystal_r2SCAN": {"space_group": "Fm-3m (225)", "unstrained_cell_to_which_the_indices_refer": {"a_ang": 3.801, "b_ang": 3.801, "c_ang": 3.801, "alpha": 90.0, "beta": 90.0, "gamma": 90.0}, "bulk_modulus_at_fixed_shape_and_sites_GPa": 281}, "structures_r2SCAN": {"about": "The atoms are those nearest the guest, in Å from it, with z along the fault's normal.", "cell_ang": [[8.063, -4.655, 0.0], [0.0, 9.311, 0.0], [-0.591, 1.21, 22.007]], "at_a_height_of_-1.14_ang": ["La 0.000 0.000 0.000", "Rh -0.631 1.297 2.302", "Rh 0.806 -1.194 2.303", "Rh 1.369 -2.393 -0.117", "Rh -1.389 2.384 -0.121", "Rh 2.776 0.008 -0.151", "Rh 1.394 2.404 -0.151", "Rh -2.783 0.002 -0.151", "Rh -1.393 -2.410 -0.149", "Rh 1.372 -0.794 -2.378", "Rh -0.003 1.588 -2.377", "Rh -1.382 -0.796 -2.391", "Rh -1.951 -1.125 2.160", "Rh 2.082 1.204 2.167", "Rh -0.001 -3.088 -2.317", "Rh -2.676 1.545 -2.318", "Rh 2.671 1.544 -2.330", "Rh -0.589 -3.434 2.152", "Rh -3.271 1.210 2.153", "Rh 3.429 -1.110 2.154", "Rh 0.752 3.527 2.154", "Rh -0.598 -0.344 4.372", "Rh 2.101 -3.469 2.178", "Rh -1.955 3.556 2.178", "Rh 4.021 -2.322 -0.138", "Rh -0.002 4.645 -0.139", "Rh 2.692 -3.105 -2.334", "Rh -1.343 3.887 -2.335", "Rh 4.038 -0.786 -2.344", "Rh -2.704 -3.111 -2.344"], "at_the_reference": ["La 0.000 0.000 0.000", "Rh -1.382 -2.392 0.000", "Rh 1.383 -2.393 0.001", "Rh 1.383 2.395 -0.002", "Rh 2.765 0.001 -0.001", "Rh -2.765 0.002 -0.002", "Rh -1.383 2.395 -0.003", "Rh 0.000 -1.603 2.290", "Rh -1.389 -0.800 -2.291", "Rh 1.391 0.804 2.290", "Rh 1.389 -0.799 -2.292", "Rh -1.389 0.803 2.291", "Rh 0.001 1.606 -2.290", "Rh -2.677 -1.544 2.199", "Rh 2.676 -1.544 2.199", "Rh 0.000 -3.089 -2.200", "Rh 0.000 3.091 2.198", "Rh 2.677 1.546 -2.200", "Rh -2.676 1.546 -2.201", "Rh -4.032 -2.326 -0.001", "Rh 0.000 -4.654 -0.002", "Rh 4.032 -2.326 -0.001", "Rh -2.699 -3.108 -2.215", "Rh 1.343 -3.891 2.214", "Rh 2.699 3.110 2.213", "Rh 2.700 -3.108 -2.215", "Rh -4.042 0.785 2.213", "Rh -2.700 3.111 2.213", "Rh 4.043 -0.782 -2.215", "Rh -1.343 3.893 -2.216"]}, "run_times": ["r²SCAN relaxation of the perfect crystal, in the DFT code (1 atoms): 13 s on 8 vCPUs (AMD EPYC).", "r²SCAN single points of the perfect crystal, in the DFT code (10 atoms): 175 s on 8 vCPUs (AMD EPYC).", "r²SCAN relaxations and single points along a slip, in the DFT code, 2 runs (10 atoms): 179 to 1,861 s each on 16 vCPUs (AMD EPYC).", "a search of a guest's sites and forms on the learned potential PET-MAD (120 atoms): 48 s on 16 vCPUs (AMD EPYC).", "r²SCAN runs of the wide cell without a guest, in the DFT code, 2 runs (120 atoms): 224 to 1,125 s each on 16 vCPUs (AMD EPYC).", "r²SCAN relaxation and single point of a guest at one site, in the DFT code, 4 runs (120 atoms): 4,686 to 5,382 s each on 16 vCPUs (Intel Xeon).", "r²SCAN relaxation and single point of a guest at one site, in the DFT code (120 atoms): 3,214 s on 32 vCPUs (Intel Xeon).", "PBEsol search for the perfect crystal's volume, in the DFT code (1 atoms): 7 s on 8 vCPUs (AMD EPYC).", "PBEsol single points on r²SCAN's structures, in the DFT code, 3 runs (120 atoms): 1,076 to 3,873 s each on 16 vCPUs (Intel Xeon).", "RPBE search for the perfect crystal's volume, in the DFT code (1 atoms): 8 s on 8 vCPUs (AMD EPYC).", "RPBE single points on r²SCAN's structures, in the DFT code, 3 runs (120 atoms): 983 to 1,246 s each on 16 vCPUs (AMD EPYC, Intel Xeon, Intel Xeon 6975P-C)."]}